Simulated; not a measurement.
{"property": "local vibrational modes of a defect", "host": "diamond", "formula": "C", "defect": "Al on a site of C paired with an interstitial H", "symbol": "Al_C–H_i", "charge": "0", "space_group_of_the_host": "Fd-3m", "series": ["Local modes of an interstitial H paired with another defect, in diamond", "Local modes of Al_C–H_i in diamond, by charge", "Local modes of Al_C–H_i(0) across hosts"], "method": "Every value is calculated by DFT, and not measured, in the plane-wave PAW program VASP 6.6.1, and is in the meta-GGA r²SCAN unless it's under another method's name. The cell has 96 sites, on the lattice of r²SCAN in our DFT code, with one mean-value k-point, a cutoff of 500 eV and the PAW files Al, C_GW_new and H_GW. Each run began with a rough one in PBEsol. The form and spin that it starts from were the lowest at this charge in HSE06, in a search of many sites, shapes and spins in our DFT code, on an earlier build, in which this charge is stable for some Fermi levels. That leaves out states whose carrier spreads into the host's bands. Such a search misses a lower form in about 4% of cases. r²SCAN relaxed that start, and moved the light atom (H#1) by ±0.02 Å along three axes. The other force constants began as the perfect supercell's in r²SCAN, with guessed springs for new bonds. Those that a local mode needs were then calculated, by further moves along it, until at least 95% of it lay along calculated moves. That analysis is by our own code. To compare methods, the screened hybrid HSE06 and the GGAs PBEsol and RPBE were each set to relax the defect in that cell, and to move it there along the highest of those modes, up to three (only the highest of a degenerate set), allowing for a small change in their shape. All keep that one lattice. Each method's own would change its values. There is no dispersion term, spin–orbit coupling, temperature or zero-point expansion of the lattice.", "lab_check": "For modes of H, r²SCAN passed a check against 43 measured lines, mostly stretches, in Si, Ge, III–V and II–VI compounds and oxides. Taking the anharmonic fundamental where one is given, it was 3.3% off on average and 12% at worst, and its changes between defects in one host were 15% off, with the right sign in all 61 that were over 3%. Ten of those stretches have only a harmonic value, which was 5% too high on average. With the same anharmonic shifts, HSE06 was about 4% off (mostly too high), PBEsol 6% (mostly too low) and RPBE 3%. Over both H and heavier atoms, 45 isotope shifts were 4.6% off. Most of the measured lines were read in abstracts, reviews and tables, and no mode in a gap of the host's bands was among them.", "known_error": "In 95 defects in oxides, nitrides and other crystals with wide gaps, a cell of about twice this size changed local modes by 0.5% on average and 2.6% at most, but for one that relaxed otherwise. A 2×2×2 k-mesh changed those of about 120 defects by 0.2% on average and 3% at most. Harder PAW files at 950 eV changed 115 defects' modes by 0.5% on average and 7% at most. Moving every atom changed three defects' by at most 0.2%. A mode near a band's edge can count as local in one cell and not in another, and one can be missed if it's weakly localised, above all in a gap, or if it lies mostly on a displaced neighbour. Under 1,000 cm⁻¹ HSE06's values, which come from its forces, are now and then rough. ", "definitions": "A local mode here lies outside the perfect crystal's phonon bands (over 1% above their top, or in a gap and 2.5% clear of them), and has at least 30% of its kinetic energy on the light atoms and their neighbours. The defect's other atoms may have modes of their own, which are given apart, and only where they were calculated and lie over 2% above the bands. The point group is that of the atoms within about 3 Å of the defect, to 0.05 Å. Modes that it makes degenerate are given as one, at their mean, since the cell's shape and its k-points can split them, and can lower the point group too. Wavenumbers are harmonic unless they're called anharmonic, and are for each element's commonest isotope. Whether a mode shows in infrared absorption or Raman scattering isn't calculated. A light atom's force constants and own wavenumbers are with every other atom held, along its three principal axes, and aren't lines of a spectrum. Its quartiles are those of the wavenumbers among which its kinetic energy along that axis is shared once all atoms move. Inside the host's bands these are rough, since they rest mostly on the perfect crystal's force constants, and are no sharp lines. A small v is a vacancy.", "structure_in_r²SCAN": {"shape": "One Al lies on a 4-fold site of C, with 1 H at 1.45 Å and 6 C at 1.71 to 2.34 Å. One H lies between the sites, with 1 C at 1.10 Å. Those two atoms are 1.45 Å apart.", "point_group": "Cs", "atoms_Å": {"H#1": "0.000 0.000 0.000", "C#2": "-0.771 0.777 0.093", "Al#3": "0.320 -0.297 1.380"}, "largest_force_left_eV/Å": 0.005}, "electrons_in_r²SCAN": {"net_spin_μB": 0, "least_gap_within_one_spin_at_the_k_point_eV": 4.65, "energies_of_other_net_spins_above_it_unrelaxed_eV": {"2 μB": 4.61}}, "top_of_the_host's_phonon_bands_in_r²SCAN": "1349 cm⁻¹, from the force constants of a perfect cell of 216 sites.", "local_modes": [{"r²SCAN_wavenumber_cm⁻¹": 2854, "degeneracy": 1, "lies": "112% above the host's phonon bands", "motion": "H#1 moves to and fro between C#2 and Al#3, lengthening one distance as it shortens the other: an asymmetric stretch.", "shares_of_its_kinetic_energy": {"H#1": 0.94, "C#2": 0.04}, "moves_for_a_longest_of_1": {"H#1": "-0.58 0.57 -0.59", "C#2": "0.04 -0.04 0.00"}, "changes_of_bonds_with_those_moves": {"H#1–C#2": -0.82, "H#1–Al#3": 0.82}, "direction_of_H#1's_move": "1° from a ⟨111⟩ direction", "isotopes_in_r²SCAN": [{"change": "D in place of H at H#1", "wavenumber_cm⁻¹": 2084, "shift_cm⁻¹": -770.0, "ratio_of_H's_to_D's": 1.37}, {"change": "¹³C in place of ¹²C at C#2", "wavenumber_cm⁻¹": 2849, "shift_cm⁻¹": -4.6}], "by_method_cm⁻¹": {"r²SCAN": 2854, "HSE06": 2891, "PBEsol": 2542, "RPBE": 2663}, "methods'_range_as_%_of_their_mean": 12.7}, {"r²SCAN_wavenumber_cm⁻¹": 2206, "degeneracy": 1, "lies": "63% above the host's phonon bands", "shares_of_its_kinetic_energy": {"H#1": 0.89, "C#2": 0.09, "Al#3": 0.02}, "moves_for_a_longest_of_1": {"H#1": "0.37 -0.40 -0.84", "C#2": "-0.06 0.06 0.00"}, "changes_of_bonds_with_those_moves": {"H#1–C#2": 0.7, "H#1–Al#3": 0.66}, "direction_of_H#1's_move": "22° from a ⟨111⟩ direction", "isotopes_in_r²SCAN": [{"change": "D in place of H at H#1", "wavenumber_cm⁻¹": 1653, "shift_cm⁻¹": -553.0, "ratio_of_H's_to_D's": 1.335}, {"change": "¹³C in place of ¹²C at C#2", "wavenumber_cm⁻¹": 2198, "shift_cm⁻¹": -7.2}], "by_method_cm⁻¹": {"r²SCAN": 2206, "HSE06": 2190, "PBEsol": 2055, "RPBE": 2128}, "methods'_range_as_%_of_their_mean": 7.0}], "light_atoms_in_r²SCAN": [{"atom": "H#1", "neighbours_Å": {"C#2": 1.099, "Al#3": 1.448}, "angle_between_them_°": 103, "principal_axes": [{"axis": "0.55 -0.54 0.63", "force_constant_eV/Å²": 28.7, "own_wavenumber_cm⁻¹": 2781, "quartiles_cm⁻¹": [2850, 2850, 2850]}, {"axis": "-0.43 0.46 0.78", "force_constant_eV/Å²": 16.2, "own_wavenumber_cm⁻¹": 2094, "quartiles_cm⁻¹": [2210, 2210, 2210]}, {"axis": "0.71 0.70 -0.02", "force_constant_eV/Å²": 3.52, "own_wavenumber_cm⁻¹": 975, "quartiles_cm⁻¹": [750, 960, 1160]}], "harmonic_zero_point_energy_saved_by_D_meV": 103}], "bonds_by_method_Å": {"H#1–C#2": {"r²SCAN": 1.099, "HSE06": 1.097, "PBEsol": 1.143, "RPBE": 1.121}}, "host_crystal": {"primitive_cell_Å": ["0.0000 1.7799 -1.7799", "-1.7799 -1.7799 0.0000", "0.0000 1.7799 1.7799"], "supercell_matrices": {"96 sites": [[2, 4, 4], [0, 4, 1], [-2, 0, 3]]}}, "run_times": ["r²SCAN relaxation, force constants and local modes, in VASP, in the small cell (97 atoms): 929 s on 16 vCPUs (Intel Xeon).", "HSE06 relaxation and displacements, in VASP, in the small cell (97 atoms): 829 s on 16 vCPUs (AMD EPYC).", "PBEsol relaxation and displacements, in VASP, in the small cell (97 atoms): 215 s on 16 vCPUs (Intel Xeon).", "RPBE relaxation and displacements, in VASP, in the small cell (97 atoms): 280 s on 16 vCPUs (AMD EPYC).", "r²SCAN single point at another spin, in VASP, in the small cell (97 atoms): 123 s on 16 vCPUs (AMD EPYC)."]}